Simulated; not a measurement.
{"formula": "SrGdAl3O7", "space_group": "Cmm2", "property": "Bader charges", "method": {"name": "r²SCAN, with Bader's analysis of the density", "program": "our DFT code", "known_error": "In our tests on over 100 crystals, our DFT code's and VASP's mean charges of an element differed by 0.01 e in the median, and by about 0.3 e at most, in perchlorates, where our DFT code's match a calculation with all the electrons."}, "notes": ["Sites are numbered by element in the order of the structure's list, and are given only where an element's atoms differ by 0.05 e or more.", "A Bader charge is not an oxidation state: in a salt it's usually smaller, and in an alloy it also counts how the atoms share the space.", "Our own script averages the atoms' charges, and gives any maximum of the density on a bond between two like atoms of a non-metal or metalloid to those atoms.", "The remaining notes are on the crystal's structure and ground state.", "The gap in r²SCAN is typically 20 to 30% too narrow, by our tests.", "r²SCAN can choose the wrong magnetic order, or give one to a crystal that really has none."], "caution": "The crystal's structure or ground state is in some doubt; see the notes after the results.", "values": {"mean_charges_e": {"Sr": 1.65, "Gd": 2.23, "Al": 2.55, "O": -1.65}, "charges_of_unlike_sites_e": {"O1": -1.7, "O2": -1.65, "O3": -1.59, "O4": -1.58, "O5": -1.69, "O6": -1.67}, "mean_basin_volumes_Å3": {"Sr": 16.9, "Gd": 15.0, "Al": 3.5, "O": 16.4}}, "structure": {"cell": {"a": 10.979, "b": 11.11, "c": 5.143}, "sites": [["Sr", "4e", 0, 0.1612, 0], ["Gd", "4d", 0.3395, 0, 0.0239], ["Al", "4c", 0.25, 0.25, 0.5025], ["Al", "4d", 0.1481, 0, 0.4699], ["Al", "4e", 0, 0.3594, 0.5489], ["O", "2a", 0, 0, 0.3545], ["O", "2b", 0, 0.5, 0.7067], ["O", "4d", 0.159, 0, 0.8043], ["O", "4e", 0, 0.3724, 0.2116], ["O", "8f", 0.1258, 0.2905, 0.6956], ["O", "8f", 0.2185, 0.1226, 0.307]], "relaxed_in": "r²SCAN", "starting_structure": "a guess, made by putting other elements into another crystal's structure, and relaxing or resizing it with learned potentials"}, "ground_state": {"method": "r²SCAN", "program": "our DFT code", "energy_above_hull_meV_per_atom": 11, "magnetic_order": "antiferromagnetic", "kind_of_order_is_decided_in_this_method": false}, "notes_on_the_results": {"notes": ["The remaining notes are on the crystal's structure and ground state.", "The magnetic order is undecided, since the lowest states are too close to rank with confidence."]}, "run_times": {"this_property": ["Our DFT code, r²SCAN single point with Bader charges (24 atoms, 128 k-points, spin-polarised): 2.1 min on 16 vCPUs (Intel Xeon)."]}}